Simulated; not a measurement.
{"formula": "Fe15Ge", "space_group": "Cmmm", "property": "Bader charges", "method": {"name": "r²SCAN, with Bader's analysis of the density", "program": "our DFT code", "known_error": "In our tests on over 100 crystals, our DFT code's and VASP's mean charges of an element differed by 0.01 e in the median, and by about 0.3 e at most, in perchlorates, where our DFT code's match a calculation with all the electrons."}, "notes": ["Sites are numbered by element in the order of the structure's list, and are given only where an element's atoms differ by 0.05 e or more.", "A Bader charge is not an oxidation state: in a salt it's usually smaller, and in an alloy it also counts how the atoms share the space.", "Our own script averages the atoms' charges, and gives any maximum of the density on a bond between two like atoms of a non-metal or metalloid to those atoms.", "Electrons between the atoms, as in an electride, count as an atom's unless the density has a maximum there.", "The remaining notes are on the crystal's structure and ground state.", "r²SCAN can give a metal moments that are too large, or that the real one lacks, and can choose the wrong order."], "structure": {"cell": {"a": 5.768, "b": 8.107, "c": 8.082}, "sites": [["Fe", "2a", 0, 0, 0], ["Fe", "2b", 0.5, 0, 0], ["Fe", "2c", 0.5, 0, 0.5], ["Fe", "4e", 0.25, 0.25, 0], ["Fe", "4f", 0.25, 0.25, 0.5], ["Fe", "8n", 0, 0.2485, 0.2506], ["Fe", "8o", 0.2551, 0, 0.2469], ["Ge", "2d", 0, 0, 0.5]], "relaxed_in": "r²SCAN", "starting_structure": "a guess, made by putting other elements into another crystal's structure, and relaxing or resizing it with learned potentials"}, "values": {"mean_charges_e": {"Fe": 0.03, "Ge": -0.45}, "charges_of_unlike_sites_e": {"Fe1": 0.02, "Fe2": -0.02, "Fe3": 0.05, "Fe4": 0.03, "Fe5": 0.04, "Fe6": 0.04, "Fe7": 0.03}, "mean_basin_volumes_Å3": {"Fe": 11.6, "Ge": 14.7}}, "ground_state": {"method": "r²SCAN", "program": "our DFT code", "energy_above_hull_meV_per_atom": 0, "magnetic_order": "ferromagnetic"}, "run_times": {"this_property": ["Our DFT code, r²SCAN single point with Bader charges (16 atoms, 1,152 k-points, spin-polarised): 2.8 min on 16 vCPUs (AMD EPYC)."]}}